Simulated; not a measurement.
{"formula": "KGdTe2O8", "space_group": "Cmcm", "property": "band gap", "method": {"name": "HSE06, without phonons or spin–orbit coupling, but for the values that name the coupling", "program": "dft", "known_error": "In our tests on 150 semiconductors to which it gave 1 to 4 eV, HSE06 missed the measured gap by 0.3 eV on average, and was up to about 1 eV too narrow in ionic ones."}, "notes": ["The least direct gap is taken within one spin.", "That is with the moments along c, and is only an estimate, since a magnet's band edges may be other states in the two methods.", "Coordinates of k are in the reciprocal axes of the conventional cell.", "The remaining notes are on the crystal's structure and ground state.", "r²SCAN can choose the wrong magnetic order, or give one to a crystal that really has none."], "caution": "The crystal's structure or ground state is in some doubt; see the notes after the results.", "values": {"band_gap_eV": 3.41, "gap_type": "indirect", "valence_top_at": "zone-boundary point k = (0, 1, 0)", "conduction_bottom_at": "Γ", "least_direct_gap_eV": 3.77, "least_direct_gap_at": "Γ", "band_gap_with_spin_orbit_eV": 3.42}, "structure": {"cell": {"a": 8.385, "b": 10.349, "c": 7.434}, "sites": [["K", "4c", 0, 0.1731, 0.25], ["Gd", "4c", 0, 0.7727, 0.25], ["Te", "8e", 0.3124, 0, 0], ["O", "8f", 0, 0.383, 0.0374], ["O", "8g", 0.1735, 0.5705, 0.25], ["O", "16h", 0.172, 0.1285, 0.5597]], "relaxed_in": "r²SCAN", "starting_structure": "a guess, made by putting other elements into another crystal's structure, and relaxing or resizing it with learned potentials"}, "ground_state": {"method": "r²SCAN", "program": "dft", "energy_above_hull_meV_per_atom": 0, "band_gap_eV": 2.33, "band_gap_with_spin_orbit_eV": 2.34, "magnetic_order": "ferromagnetic", "kind_of_order_is_decided_in_this_method": false}, "notes_on_the_results": {"notes": ["Both edges belong to the majority spin.", "The gap with spin–orbit coupling is HSE06's, plus the 0.01 eV that the coupling adds to the gap in r²SCAN on this structure.", "The remaining notes are on the crystal's structure and ground state.", "The magnetic order is undecided, since the lowest states are too close to rank with confidence.", "The gap depends on the order: in r²SCAN and on the same k-points, another state, with opposed spins and no net moment, has a gap that is 0.06 eV wider."]}, "run_times": {"this_property": ["HSE06 single point with band energies (24 atoms, 36 k-points, bands at 3 k-points, spin-polarised): 1.8 min on 16 vCPUs (Intel Xeon)."]}}